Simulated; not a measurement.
{"title": "Ordered monolayers of R–COOH (R = phenyl) on bare tetragonal W₂N(001), of the β-Mo₂N type", "method": "Plane-wave PAW DFT in VASP 6.6.1, at 0 K with no vibrations. rev-vdW-DF2 relaxed the structures, and r²SCAN+rVV10, optB88-vdW and BEEF-vdW are single points on those. The three vdW-DFs use VASP's recommended PAW datasets at 500 eV, and r²SCAN+rVV10 harder ones at 600 eV. The single points have real-space projectors, a dipole correction and on a metal a finer mesh of k-points than the relaxations. Smearing is Gaussian, of 0.15 eV on a metal and otherwise 0.03, and energies are extrapolated to none. At each density, rigid molecules with extended chains were packed from random starts, the learned potential PET-MAD-S with D3 relaxed and varied the best of those, and DFT relaxed the lowest few. The free molecule is the lowest of up to four conformers, with its chain extended. A second search on the potential began from the lowest arrangements of the heads and their protons that it had found with ethyl tails. A further search started with a ring lying flat on the face, and kept only layers whose every molecule is bound to it.", "known_errors": "This kind of calculation missed our marks against measured monolayers, each of which was compared at its measured density, or else at the one with the lowest energy per molecule. For 33 layers the change of work function was off by 0.5 to 0.6 eV (69 to 87%, by the functional), mostly too negative, which is about as poor as guessing one value. Only 8 of those were measured from a clean face, and there rev-vdW-DF2 was off by 0.4 eV (56%). The tilts of 22 were off by 23° (109%), mostly too large. The thicknesses of 13 were off by 18%, and the densities of 18 by 19%, both mostly too small. The energies are unchecked. A second, harder search of 55 random layers found a packing over 0.1 eV lower for 3 of them, by up to 0.3 eV (16%). It moved their changes of work function, which depend strongly on the packing, by about 0.14 eV (12%) on average, and by up to 1.6 eV. Finer k-points moved 16 layers' energies by at most 0.02 eV (0.3% on average). The layer is a perfect crystal with at most three molecules in its cell, on a flat face. So small a cell can space the heads unevenly, which overstates a layer's crowding. A real layer has disordered chains, domains and pinholes, and may rebuild the face, as thiolates do on Cu, Ag and Au by binding adatoms. The search started from the stated form of the head, with acidic protons free to move, so another form may be lower. No barrier to forming the layer, or to its falling apart, was calculated. The energies leave out the entropy that a gas loses on binding, and any solvent, so they don't by themselves say which density forms. ", "face": {"name": "bare tetragonal W₂N(001), of the β-Mo₂N type", "made": "The slab was cut from the bulk crystal, with 4 atomic layers. The lowest 2 are held at the bulk's places. The best arrangements from annealing with the learned potential PET-MAD-S were at most 0.01 eV lower in DFT. It keeps the lattice constants of r²SCAN+rVV10, and was relaxed again in each layer's own cell.", "caveat": "This ordered crystal is a model of the cubic phase, whose N atoms are disordered.", "known_error": "The values are for the face as it was prepared, unless a doubt says otherwise. "}, "molecule": {"formula": "C₇H₆O₂", "smiles": "OC(=O)c1ccccc1", "R": "phenyl"}, "equation": "R–COOH → RCOO* + ½ H₂", "notation": "* marks what is on the face, and a negative energy is downhill from the clean face and the gas. A tilt is from the face's normal, and the thickness runs from the clean face's highest atom to each molecule's highest, both other than H, and is averaged over the cell's molecules. The change of work function is that of the vacuum level over the face, against that under the slab.", "layers": [{"molecules_per_nm²": 3.64, "area_per_molecule_Å²": 27.5, "molecules_in_the_cell": 2, "k_points": "5×7", "energy_of_the_equation_per_molecule_eV": {"BEEF-vdW": -2.57}, "energy_per_area_in_rev-vdW-DF2_eV_per_nm²": -12.0, "change_of_work_function_eV": {"rev-vdW-DF2": -1.11, "r²SCAN+rVV10": -1.04, "optB88-vdW": -1.06, "BEEF-vdW": -0.97}, "work_function_of_the_clean_slab_eV": {"rev-vdW-DF2": 4.23, "r²SCAN+rVV10": 3.92, "optB88-vdW": 4.23, "BEEF-vdW": 4.18}, "tilt_of_each_tail_degrees": [48, 6], "thickness_Å": 5.1, "each_molecule's_bonds_to_the_face_Å": ["O–W 2.01, O–W 2.02, C–W 2.29, C–W 2.33, C–W 2.40, C–W 2.43, C–W 2.46, C–W 2.62", "O–W 2.09, O–W 2.09"], "packings_relaxed_with_the_potential": 235, "DFT's_other_packings_above_it_eV_per_molecule": [0.11, 0.16, 0.18], "doubts": ["Some of these results are doubtful; see the notes after them."], "notes_on_the_results": {"doubts": ["A carboxylate has bent over, and binds through its carbon too, with two single C–O bonds. Its dipole is unlike the upright form's.", "A ring has leant over, and binds the metal through its own carbons, so its values are unlike an upright layer's, which in BEEF-vdW is often the lower."]}}], "structure_of_one_layer": {"molecules_per_nm²": 3.64, "cell_Å": [[-3.026, 9.077, 0.0], [-6.051, 0.0, 0.0], [0.0, 0.0, 30.0]], "atoms_Å": ["W -6.05 3.03 1.00 held", "N -1.51 1.51 1.14 held", "W 0.00 0.00 1.29 held", "W -4.54 1.51 2.96 held", "N -3.03 0.00 3.10 held", "W -7.56 7.56 3.25 held", "W 0.01 -0.00 5.03", "N -4.52 7.56 5.06", "W -3.03 6.04 5.39", "W -7.56 7.63 7.07", "N -6.06 6.03 7.34", "W -4.70 7.64 7.18", "W -3.03 -0.00 1.00 held", "N -7.56 7.56 1.14 held", "W -6.05 6.05 1.29 held", "W -4.54 7.56 2.96 held", "N -3.03 6.05 3.10 held", "W -4.54 4.54 3.25 held", "W -6.05 6.05 5.17", "N -1.51 4.54 5.05", "W -6.05 3.06 5.38", "W -4.49 4.56 7.05", "N -3.01 3.04 7.24", "W -1.54 4.59 7.16", "W -3.03 6.05 1.00 held", "N -4.54 4.54 1.14 held", "W -3.03 3.03 1.29 held", "W -1.51 4.54 2.96 held", "N -6.05 3.03 3.10 held", "W -1.51 1.51 3.25 held", "W -3.06 3.02 5.12", "N -4.56 1.52 5.05", "W -3.03 -0.01 5.30", "W -1.53 1.47 7.03", "N 0.01 0.00 7.13", "W -4.43 1.47 7.15", "O -1.59 1.21 9.04", "C -2.24 0.02 8.85", "O -1.62 -1.16 9.18", "C -3.71 0.07 9.04", "C -4.37 -1.17 9.45", "C -5.39 -1.09 10.41", "C -5.84 0.13 10.93", "C -5.32 1.32 10.45", "C -4.29 1.34 9.48", "H -3.76 -2.08 9.48", "H -5.79 -2.02 10.83", "H -6.63 0.14 11.69", "H -5.66 2.27 10.86", "H -3.59 2.18 9.54", "O -1.92 4.65 9.21", "C -3.09 4.63 9.76", "O -4.20 4.68 9.12", "C -3.18 4.53 11.23", "C -4.36 4.90 11.89", "C -4.44 4.80 13.27", "C -3.36 4.31 14.01", "C -2.18 3.94 13.35", "C -2.08 4.06 11.97", "H -5.20 5.28 11.30", "H -5.36 5.11 13.79", "H -3.43 4.23 15.09", "H -1.34 3.54 13.93", "H -1.17 3.77 11.44"]}, "run_times": ["rev-vdW-DF2 relaxation of a molecule in VASP, with the learned potential PET-MAD-S choosing the steps (15 atoms): 346 s on 32 vCPUs (AMD EPYC).", "single points of a molecule in VASP, in rev-vdW-DF2, optB88-vdW, BEEF-vdW (15 atoms): 244 s on 32 vCPUs (AMD EPYC).", "single points of a molecule in VASP, in r²SCAN+rVV10 (15 atoms): 182 s on 32 vCPUs (AMD EPYC).", "rev-vdW-DF2 relaxation of a molecule in VASP, with the learned potential PET-MAD-S choosing the steps (2 atoms): 160 s on 8 vCPUs (AMD EPYC).", "single points of a molecule in VASP, in rev-vdW-DF2, optB88-vdW, BEEF-vdW (2 atoms): 206 s on 8 vCPUs (AMD EPYC).", "single points of a molecule in VASP, in r²SCAN+rVV10 (2 atoms): 183 s on 8 vCPUs (AMD EPYC).", "search over packings with the learned potential PET-MAD-S and D3, 7 runs (56 to 64 atoms): 608 to 899 s each on 32 vCPUs (AMD EPYC, Intel Xeon).", "rev-vdW-DF2 relaxation in VASP, with the learned potential PET-MAD-S choosing the steps, 4 runs (64 atoms): 1,820 to 3,700 s each on 32 vCPUs (AMD EPYC).", "rev-vdW-DF2 relaxation in VASP, with the learned potential PET-MAD-S choosing the steps, 2 runs (36 atoms): 2,854 to 2,966 s each on 16 vCPUs (AMD EPYC).", "single points in VASP, in rev-vdW-DF2, optB88-vdW, BEEF-vdW (64 atoms): 3,161 s on 32 vCPUs (AMD EPYC).", "single points in VASP, in r²SCAN+rVV10, 2 runs (36 to 64 atoms): 4,306 to 4,676 s each on 32 vCPUs (AMD EPYC, Intel Xeon).", "single points in VASP, in rev-vdW-DF2, with spin (64 atoms): 1,005 s on 32 vCPUs (AMD EPYC).", "single points in VASP, in rev-vdW-DF2, optB88-vdW, BEEF-vdW (36 atoms): 3,067 s on 16 vCPUs (Intel Xeon)."]}